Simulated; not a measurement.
{"formula": "Zr3NiAl2C", "space_group": "Fd-3m", "property": "orbital make-up of the electronic states", "method": {"name": "r²SCAN, with Löwdin's projections of the states", "program": "our DFT code", "known_error": "In our tests on 61 crystals, our DFT code and VASP agreed within 0.05 eV on a centre and 1 point on a share nine times in ten, but another choice of orbitals often changes a share by 10 to 60% of itself, and typically moves a centre by 0.1 eV, or by 0.3 for an early metal's d and 0.7 for a metal's p."}, "notes": ["Our DFT code projects the states on free atoms' orbitals, made orthogonal by Löwdin's method, and our own script averages over energy, so counts and shares are approximate.", "A shell's centre is the mean energy of the middle 80% of its filled states, over all its element's atoms, and its marks are the means around their 10% and 90% points. Its count includes its share of the bonds, so a formally empty shell has one too.", "Energies are from the Fermi level, and states are counted down to −12 eV, or −17 for Zr 4d, Al 3p and C 2p. A shell may have gaps between its marks, so its centre is a mean and needn't be a level. Weight in a distant band can pull a mark far out, and the centre too.", "Densities of states are of both spins, and are converged to about 5%, except beside narrow peaks and in dips. Those at the Fermi level are averaged over about 0.1 eV, so beside a steep edge they take in its tail.", "The rest of the states lies in shells that aren't named, such as most elements' outer s, or in no orbital, as between the atoms. Most metals' empty p shells aren't projected on, so their neighbours' counts and shares take in part of that weight."], "values": {"filled_shells": {"Zr 4d": {"electrons_per_atom": 3.0, "centre_eV": -2.19, "lower_mark_eV": -5.9, "upper_mark_eV": -0.4}, "Ni 3d": {"electrons_per_atom": 8.8, "centre_eV": -2.06, "lower_mark_eV": -3.0, "upper_mark_eV": -1.1}, "Al 3p": {"electrons_per_atom": 2.5, "centre_eV": -2.86, "lower_mark_eV": null, "upper_mark_eV": -0.7}, "C 2p": {"electrons_per_atom": 3.3, "centre_eV": -3.14, "lower_mark_eV": -4.5, "upper_mark_eV": -1.9}}, "states_at_the_fermi_level_per_eV_per_atom": 0.46, "mean_states_per_eV_per_atom_in_ranges_from_the_fermi_level": {"−1.5 to 0 eV": 0.71, "−0.3 to 0 eV": 0.57, "0 to 0.3 eV": 0.41, "0 to 1.5 eV": 0.5}, "shares_at_the_fermi_level_percent": {"Zr 4d": 59, "Al 3p": 18, "Ni 3d": 10, "C 2p": 2, "the rest": 11}, "states_at_the_fermi_level_per_eV_per_atom_of_its_element": {"Zr 4d": 0.64, "Ni 3d": 0.32, "Al 3p": 0.29, "C 2p": 0.068}}, "structure": {"origin_choice": 2, "cell": {"a": 12.118}, "sites": [["Zr", "48f", 0.4312, 0.125, 0.125], ["Ni", "16c", 0, 0, 0], ["Al", "32e", 0.2035, 0.2035, 0.2035], ["C", "16d", 0.5, 0.5, 0.5]], "relaxed_in": "r²SCAN", "starting_structure": "a guess, made by putting other elements into another crystal's structure, and relaxing or resizing it with learned potentials"}, "ground_state": {"method": "r²SCAN", "program": "our DFT code", "energy_above_hull_meV_per_atom": 0, "magnetic_order": "none"}, "notes_on_the_results": {"notes": ["Part of Al 3p lies far down, among the s bands, which pull its lower mark down to −6.5 eV, so that isn't given as a value.", "Within 1.5 eV of the Fermi level the density of states, per eV and atom and averaged over about 0.1 eV, is highest (1.02) at −1.25 eV. Within 1.5 eV of the Fermi level it is lowest (0.28) at +0.35 eV."]}, "run_times": {"this_property": ["Our DFT code, r²SCAN single point with density of states (28 atoms, 5×5×5 k-mesh, 10×10×10 k-mesh for the density of states): 30 s on 16 vCPUs (AMD EPYC)."]}}